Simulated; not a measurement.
{"formula": "RaHoAgS3", "space_group": "C2/m", "property": "effective masses", "method": {"name": "r²SCAN+rVV10 without spin–orbit coupling or phonons, as the bare bands' conductivity masses, averaged over each edge's carriers at 300 K", "program": "Our DFT code and BoltzTraP2 26.3.1", "known_error": "We have no test with 4f electrons in the core, and in our tests against HSE06 with spin–orbit coupling, r²SCAN's mean masses were 8% off for the electrons of 12 semiconductors and 13% off for the holes of nine, which were mostly too light."}, "notes": ["A carrier's mass is the harmonic mean over directions.", "The distance to the next band is the least at one k-point, among the states within 0.1 eV of the edge.", "Spin–orbit coupling on its heavy atoms can change the masses markedly.", "Real 4f levels, which are left out, can lie within the gap, and then take the place of a band edge.", "Coordinates of k are in the reciprocal axes of the conventional cell.", "The remaining notes are on the crystal's structure and ground state.", "Nearly all the compounds of Ra from which the hull is built are copies of like elements' compounds, so a missing competing phase is likelier than usual.", "Ho is calculated as trivalent, with its 4f electrons held in the core, so their moment and levels are left out. Its PAW file is pslibrary's, regenerated with an added f projector that was set by agreement with VASP.", "r²SCAN+rVV10 puts Cu's and Ag's filled d levels too high, so such a compound's gap is typically 0.6 to 1.1 eV too narrow, and can close.", "The ground state's values with spin–orbit coupling are our DFT code's without it, plus the changes that VASP finds in r²SCAN, since our DFT code can't add it with our PAW files that hold 4f electrons in the core."], "values": {"electron_mass_mₑ": 0.46, "electron_masses_by_direction_mₑ": {"along b": 0.33, "at 2° from c": 0.4, "at 2° from the normal to the bc plane": 1.1}, "electron_density_of_states_mass_mₑ": 0.5, "effective_density_of_conduction_states_at_300_K_per_cm3": 9e+18, "conduction_bottom_at": "zone-boundary point k = (1, 0, 0)", "distance_to_the_next_conduction_band_eV": 0.55, "hole_mass_mₑ": 0.77, "hole_masses_by_direction_mₑ": {"along b": 0.4, "along c": 0.77, "normal to the bc plane": 16}, "hole_density_of_states_mass_mₑ": 1.2, "effective_density_of_valence_states_at_300_K_per_cm3": 3.5e+19, "valence_top_at": "Γ", "distance_to_the_next_valence_band_eV": 0.44}, "structure": {"cell": {"a": 17.529, "b": 4.064, "c": 8.636, "beta": 102.39}, "sites": [["Ag", "4i", 0.0177, 0, 0.7091], ["Ra", "4i", 0.3629, 0, 0.9294], ["Ho", "4i", 0.3373, 0, 0.4224], ["S", "2a", 0, 0, 0], ["S", "2d", 0, 0.5, 0.5], ["S", "4i", 0.1755, 0, 0.373], ["S", "4i", 0.1739, 0, 0.7932]], "relaxed_in": "r²SCAN+rVV10", "starting_structure": "a guess, made by putting other elements into another crystal's structure, with its cell estimated from like compounds, by learned potentials and a fit to DFT's volumes"}, "ground_state": {"method": "r²SCAN+rVV10", "program": "our DFT code", "energy_above_hull_meV_per_atom": 19, "magnetic_order_without_4f_moments": "none"}, "run_times": {"this_property": ["Our DFT code, r²SCAN+rVV10 single point with band energies, 6 runs (12 atoms, 36 k-points): from 10 s (bands at 50 k-points) to 33 s (bands at 320 k-points) on 16 vCPUs (AMD EPYC), summing to 2.1 min.", "BoltzTraP2, band interpolation and Boltzmann transport (12 atoms, 4 bands, 707 irreducible k-points): 28 s on 4 vCPUs (AMD EPYC).", "Together these used 36 vCPU-minutes."]}}